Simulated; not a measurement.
{"formula": "Ti5PtSb3", "space_group": "P6_3/mcm", "property": "Bader charges", "method": {"name": "r²SCAN, with Bader's analysis of the density", "program": "our DFT code", "known_error": "In our tests on over 100 crystals, our DFT code's and VASP's mean charges of an element differed by 0.01 e in the median, and by about 0.3 e at most, in perchlorates, where our DFT code's match a calculation with all the electrons."}, "notes": ["Sites are numbered by element in the order of the structure's list, and are given only where an element's atoms differ by 0.05 e or more.", "A Bader charge is not an oxidation state: in a salt it's usually smaller, and in an alloy it also counts how the atoms share the space.", "Our own script averages the atoms' charges, and gives any maximum of the density on a bond between two like atoms of a non-metal or metalloid to those atoms.", "Electrons between the atoms, as in an electride, count as an atom's unless the density has a maximum there.", "The values leave out spin–orbit coupling."], "values": {"mean_charges_e": {"Ti": 1.16, "Pt": -1.44, "Sb": -1.46}, "charges_of_unlike_sites_e": {"Ti1": 0.95, "Ti2": 1.3}, "mean_basin_volumes_Å3": {"Ti": 11.6, "Pt": 21.7, "Sb": 27.6}}, "structure": {"cell": {"a": 8.271, "c": 5.497}, "sites": [["Ti", "4d", "1/3", "2/3", 0], ["Ti", "6g", 0.2725, 0, 0.25], ["Pt", "2b", 0, 0, 0], ["Sb", "6g", 0.6145, 0, 0.25]], "relaxed_in": "r²SCAN", "starting_structure": "a guess, made by putting other elements into a known structure and scaling its cell"}, "ground_state": {"method": "r²SCAN", "program": "our DFT code", "energy_above_hull_meV_per_atom": 12, "magnetic_order": "none"}, "run_times": {"this_property": ["Our DFT code, r²SCAN single point with Bader charges (18 atoms, 324 k-points): 37 s on 4 vCPUs (AMD EPYC)."]}}